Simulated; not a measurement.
{"material": "Fd-3m LaPt₂(111) on Fm-3m HfO₂(111)", "family": "metals on semiconductors and insulators", "design": {"substrate": "HfO2 Fm-3m", "film": "LaPt2", "fit": 1}, "method": "One abrupt interface between two stoichiometric slabs in vacuum, at 0 K, with the film strained to the substrate. Indices are on the axes of each space group's standard setting. Each crystal was relaxed beforehand in r²SCAN+rVV10 in VASP. The learned potential PET-MAD ranked its faces and endings, and with D3 chose the arrangement, and but for magnetic metals and some other magnets set the film's thinning and inner displacements and each slab's far face, which DFT holds as they are. r²SCAN+rVV10 in our DFT code (PAW, 480 eV, dipole correction) relaxed up to 6 Å on each side of the interface, and the same atoms of each slab alone, for up to three pairs of endings. The values are those of the pair with the highest work of separation less the cost of its two cuts, which is the potential's less what the bare slabs gain in DFT. Band edges are those of the unstrained bulk crystals in HSE06, plus any spin–orbit shift from r²SCAN in VASP, lined up by the atoms' potentials in each slab's middle, and followed to the interface along any field there.", "check_against_measurements": {"summary": "The barriers were compared with published measurements on 249 pairs, whatever face was measured and with a pair's two barriers related by its measured gap, and were 0.45 eV off for electrons and 0.53 for holes (root mean square), with the largest misses on wide gaps. Their differences between two substrates under one metal beat predicting none, though for electrons only narrowly without the gaps of over 5 eV, but those between two metals on one substrate didn't: they were 0.44 eV off against 0.38, though 70% of those measured at 0.2 eV or more had the right sign. The works were compared with those of 62 pairs, mostly from liquid drops on ceramics or glass and then raised by 28% (the median by which the solid metals' calculated surface energies exceed their liquids' measured surface tensions), and were 0.76 J/m² too high on average, most of all on nitrides, SiC and diamond, and their differences were worse than predicting none (1.04 against 0.54 J/m²). The dipole is unchecked. Where two metals' barriers were calculated to differ by 0.65 eV or more, the measured difference was typically a third of that, so a ranking of metals is the calculation's, and may not hold in real contacts. The 25 electron barriers that were calculated at 0.6 eV or less, with 1.5 eV or more for holes, were 0.5 eV too low on average. About a fifth of the library was added after this comparison: most of its magnets, ordered alloys and semimetals, every crystal of over 24 atoms, and those with Pr, Nd or a noble gas. Eleven electron barriers with those metals, seven of them Cr's, were then 0.77 eV off, or 0.43 without Cr on BN, which was 2.2 eV too low. Three more were stopped unfinished.", "properties": {"electron barrier": {"bar": "missed, with an error in a change of substrate of 0.63 eV, against a bar of 0.40 and 1.31 for predicting no change", "least_change_taken_as_resolved": "0.65 eV"}, "hole barrier": {"bar": "missed, with an error in a change of substrate of 0.80 eV, against a bar of 0.40 and 1.71 for predicting no change", "least_change_taken_as_resolved": "0.8 eV"}}, "failed": {"a barrier's change between two metals on one substrate": "an error of 0.44 eV, against a bar of 0.40 and 0.38 for predicting no change", "work of separation": "an error in a change of 1.04 J/m², against a bar of 0.45 and 0.54 for predicting no change"}}, "known_limit": "Against measurements of liquid metals on crystals with a gap, this method's works of separation did worse than predicting no change. They are those of ideal, clean faces, and can be many times the measured ones, above all on diamond, SiC and nitrides. Our DFT code often warns that a k-mesh, which is shifted off Γ, lacks the crystal's symmetry. For 107 bulk crystals with that warning, the HSE06 gaps were within 0.1 eV of VASP's. Its effect on the slabs is untested.", "warnings": ["Nothing tests how far the two crystals would react in time, or whether this interface could be grown. Other faces, endings or oxygen contents can give very different values."], "caution": "Some of these results are doubtful; see the notes after them.", "substrate": {"formula": "HfO2", "space_group": "Fm-3m", "lattice_lengths_A": [5.038, 5.038, 5.038], "face": "(111)", "cells_in_the_ending": 1, "outer_planes_before_relaxing": "O, Hf at 0.7 Å, O at 1.5 Å, O at 2.9 Å", "on_the_relaxed_bare_face": "each element's outermost atom lies at a depth of 0.0 Å for O and 0.8 Å for Hf", "hse06_gap_eV": 5.43, "r2scan_rvv10_gap_without_spin_orbit_coupling_eV": 4.29, "spin_orbit_coupling_included": true, "bare_ionisation_energy_eV": 7.87, "bare_electron_affinity_eV": 2.43}, "film": {"formula": "LaPt2", "space_group": "Fd-3m", "lattice_lengths_A": [7.801, 7.801, 7.801], "face": "(111)", "cells_in_the_ending": 1, "outer_planes_before_relaxing": "Pt, La at 0.6 Å, Pt₃ at 2.3 Å", "on_the_relaxed_bare_face": "each element's outermost atom lies at a depth of 0.0 Å for Pt and 0.3 Å for La", "note": "The lattice lengths are the unstrained crystal's, and the bare levels the strained film's.", "bare_work_function_eV": 3.95}, "fit": "3 cells of LaPt₂(111) on 7 of HfO₂(111), with [11-2] along [2-31], in 76.9 Å² and 201 atoms; the film is strained by −1.4% and −1.4% in the plane and +1.4% along its normal", "values": {"electron_barrier_eV": 1.16, "hole_barrier_eV": 4.27, "work_of_separation_J_per_m2": 1.44, "shortest_distance_across_A": 2.3, "interface_dipole_eV": 0.35}, "standard_errors": {}, "definitions": {"electron_barrier_eV": "The substrate's conduction edge less the Fermi level.", "hole_barrier_eV": "The Fermi level less the substrate's valence edge.", "work_of_separation_J_per_m2": "The energy to part the interface into two relaxed slabs, with the film still strained.", "shortest_distance_across_A": "The shortest distance between an atom of the substrate and one of the film.", "interface_dipole_eV": "How far joining raises the film's levels against the substrate's, from where a common vacuum level puts them."}, "search": ["the learned potential PET-MAD, with D3's dispersion, relaxed 48 placings of 3 pairs of endings, and has a work of separation of 1.94 J/m² for this one", "HfO₂ ends, before relaxing and in one cell of its face, in O, Hf at 0.7 Å, O at 1.5 Å, O at 2.9 Å", "LaPt₂ ends, before relaxing and in one cell of its face, in Pt, La at 0.6 Å, Pt₃ at 2.3 Å"], "other_endings": ["in the same DFT with LaPt₂ ending in La, Pt at 0.6 Å, La at 1.1 Å, Pt₃ at 2.8 Å, which ranks 0.54 J/m² behind: electron barrier 0.72 eV, hole barrier 4.71 eV, dipole +0.18 eV and work of separation 1.08 J/m², with a bare work function of 3.33 eV for LaPt₂ and La–O nearest across (its joined cell's furthest atom, of Hf, moved 1.14 Å)", "in the same DFT with LaPt₂ ending in La, Pt₃ at 1.7 Å, which ranks 0.73 J/m² behind: electron barrier 0.32 eV, hole barrier 5.12 eV, dipole −0.37 eV and work of separation 0.71 J/m², with a bare work function of 2.38 eV for LaPt₂ and La–O nearest across (its joined cell's furthest atom, of O, moved 0.79 Å; less sure, for charge in r²SCAN's own bands)"], "bonding": "shortest distance across 2.30 Å (Pt–O, the film's atom first); contacts within 1.17 times their covalent radii and 0.7 Å of both atoms' shortest: Pt–O 2.6 per nm² at 2.30–2.35 Å, La–O 9.1 per nm² at 2.35–3.17 Å, Pt–Hf 3.9 per nm² at 2.71–2.75 Å, La–Hf 1.3 per nm² at 3.25 Å", "structure": {"cell_A": [[-1.781, 9.255, 0.0], [-7.125, -6.17, 0.0], [0.0, 0.0, 48.0]], "symbols": "O Hf O O Hf O O Hf O O Hf O O Hf O O Hf O O Hf O O Hf O O Hf O O Hf O O Hf O O Hf O O Hf O O Hf O O Hf O O Hf O O Hf O O Hf O O Hf O O Hf O O Hf O O Hf O O Hf O O Hf O O Hf O O Hf O O Hf O O Hf O O Hf O O Hf O O Hf O O Hf O O Hf O O Hf O O Hf O O Hf O O Hf O O Hf O O Hf O O Hf O O Hf O O Hf O O Hf O O Hf O O Hf O O Hf O O Hf O O Hf O O Hf O La Pt Pt Pt La Pt La Pt Pt Pt La Pt La Pt Pt Pt La Pt La Pt Pt Pt La Pt La Pt Pt Pt La Pt La Pt Pt Pt La Pt La Pt Pt Pt La Pt La Pt Pt Pt La Pt La Pt Pt Pt La Pt", "substrate_atoms": 147, "positions_from_the_learned_potential_A": [[-5.34, -1.03, 7.1], [-5.35, -3.09, 7.9], [-3.56, -2.06, 8.63], [-5.34, -3.09, 10.03], [-3.57, -2.06, 10.77], [-5.34, -1.03, 11.5], [-3.56, -2.06, 12.97], [-5.34, -1.03, 13.69], [-5.34, -3.09, 14.42], [-5.34, -1.03, 15.88], [-5.34, -3.09, 16.6], [-3.56, -2.06, 17.33], [-5.34, -3.09, 18.78], [-3.56, -2.06, 19.51], [-5.34, -1.03, 20.24], [-3.56, -2.08, 21.75], [-5.35, -1.0, 22.39], [-5.34, -3.08, 23.18], [-5.43, -0.88, 24.61], [-5.32, -3.1, 25.15], [-3.77, -2.04, 26.13], [-7.12, 2.06, 7.1], [-7.13, -0.01, 7.9], [-5.34, 1.03, 8.63], [-7.12, -0.0, 10.03], [-5.35, 1.03, 10.77], [-7.12, 2.06, 11.5], [-5.34, 1.03, 12.97], [-7.12, 2.06, 13.69], [-7.12, 0.0, 14.42], [-7.12, 2.06, 15.88], [-7.12, 0.0, 16.6], [-5.34, 1.03, 17.33], [-7.12, 0.0, 18.78], [-5.34, 1.03, 19.51], [-7.12, 2.06, 20.24], [-5.34, 1.01, 21.76], [-7.16, 2.03, 22.38], [-7.26, 0.01, 23.22], [-7.02, 1.97, 24.85], [-7.21, -0.14, 25.46], [-4.98, 1.22, 26.44], [-3.56, 2.06, 7.1], [-3.57, -0.01, 7.9], [-1.78, 1.03, 8.63], [-3.56, -0.0, 10.03], [-1.79, 1.03, 10.77], [-3.56, 2.06, 11.5], [-1.78, 1.03, 12.97], [-3.56, 2.06, 13.69], [-3.56, 0.0, 14.42], [-3.56, 2.06, 15.88], [-3.56, 0.0, 16.6], [-1.78, 1.03, 17.33], [-3.56, 0.0, 18.78], [-1.78, 1.03, 19.51], [-3.56, 2.06, 20.24], [-1.76, 1.05, 21.77], [-3.57, 2.06, 22.4], [-3.53, -0.05, 23.19], [-3.55, 2.06, 24.52], [-3.62, 0.01, 25.29], [-2.15, 1.27, 26.45], [-5.34, 5.14, 7.1], [-5.35, 3.08, 7.9], [-3.56, 4.11, 8.63], [-5.34, 3.08, 10.03], [-3.57, 4.11, 10.77], [-5.34, 5.14, 11.5], [-3.56, 4.11, 12.97], [-5.34, 5.14, 13.69], [-5.34, 3.09, 14.42], [-5.34, 5.14, 15.88], [-5.34, 3.09, 16.6], [-3.56, 4.11, 17.33], [-5.34, 3.09, 18.78], [-3.56, 4.11, 19.51], [-5.34, 5.14, 20.24], [-3.59, 4.12, 21.76], [-5.33, 5.12, 22.37], [-5.41, 3.07, 23.19], [-5.18, 5.14, 24.59], [-5.31, 3.13, 25.29], [-3.62, 3.72, 26.45], [-7.12, -4.11, 7.1], [-1.78, 9.25, 7.9], [-7.12, 4.11, 8.63], [-1.78, 9.25, 10.03], [-7.13, 4.11, 10.77], [-7.12, -4.12, 11.5], [-7.12, 4.11, 12.97], [-7.12, -4.11, 13.69], [-0.0, 0.0, 14.42], [-7.12, -4.11, 15.88], [-0.0, 0.0, 16.6], [-7.12, 4.11, 17.33], [-0.0, 0.0, 18.78], [-7.12, 4.11, 19.51], [-7.12, -4.11, 20.24], [-7.13, 4.13, 21.74], [-7.15, -4.12, 22.38], [-8.85, 2.96, 23.24], [-7.23, -4.24, 24.59], [-8.72, 3.07, 25.41], [-7.02, 4.26, 26.09], [-1.78, 5.14, 7.1], [-1.78, 3.08, 7.9], [-7.12, -2.06, 8.63], [-1.78, 3.08, 10.03], [-7.13, -2.06, 10.77], [-1.78, 5.14, 11.5], [-7.12, -2.06, 12.97], [-1.78, 5.14, 13.69], [-1.78, 3.09, 14.42], [-1.78, 5.14, 15.88], [-1.78, 3.09, 16.6], [-7.12, -2.06, 17.33], [-1.78, 3.09, 18.78], [-7.12, -2.06, 19.51], [-1.78, 5.14, 20.24], [-7.1, -2.06, 21.73], [-1.78, 5.18, 22.36], [-1.76, 3.17, 23.19], [-1.87, 5.08, 24.95], [-1.76, 3.03, 25.29], [-6.98, -2.28, 26.18], [-1.78, -1.03, 7.1], [-3.57, 6.16, 7.9], [-1.78, 7.2, 8.63], [-3.56, 6.17, 10.03], [-1.79, 7.2, 10.77], [-1.78, -1.03, 11.5], [-1.78, 7.2, 12.97], [-1.78, -1.03, 13.69], [-3.56, 6.17, 14.42], [-1.78, -1.03, 15.88], [-3.56, 6.17, 16.6], [-1.78, 7.2, 17.33], [-3.56, 6.17, 18.78], [-1.78, 7.2, 19.51], [-1.78, -1.03, 20.24], [-1.78, 7.21, 21.64], [-1.76, -1.05, 22.39], [-3.44, 6.27, 23.25], [-1.79, -0.9, 24.85], [-3.63, 6.33, 25.43], [-1.79, 7.23, 26.18], [-1.26, 4.2, 40.9], [-4.82, 1.11, 39.38], [-3.9, 3.7, 39.37], [-2.12, 1.61, 39.36], [-1.25, 4.2, 37.6], [-3.63, 2.14, 37.07], [-4.22, 5.23, 36.49], [-2.43, 3.17, 34.8], [-1.54, 5.74, 34.8], [-5.11, 2.66, 34.8], [-4.23, 5.2, 33.1], [-1.19, 4.24, 32.54], [-3.63, 2.15, 31.85], [-7.18, -0.95, 30.17], [-0.95, 2.66, 30.29], [-2.74, 4.71, 30.37], [-3.58, 2.11, 28.3], [-4.06, 5.27, 28.01], [-3.04, -0.94, 40.9], [-6.6, -4.03, 39.38], [-5.68, -1.45, 39.37], [-5.69, 5.73, 39.36], [-3.03, -0.94, 37.6], [-5.41, -3.0, 37.07], [-6.0, 0.09, 36.49], [-4.21, -1.97, 34.8], [-3.33, 0.6, 34.8], [-6.89, -2.49, 34.8], [-5.98, 0.09, 33.1], [-3.03, -1.03, 32.54], [-5.4, -3.0, 31.84], [-1.84, 0.09, 30.37], [-4.55, 6.76, 30.15], [-4.52, -0.43, 30.3], [-5.55, -2.9, 28.34], [-6.13, 0.17, 28.01], [-6.6, 3.17, 40.9], [-3.03, 6.26, 39.38], [-2.12, 8.84, 39.37], [-7.47, 0.59, 39.36], [-6.59, 3.18, 37.6], [-1.85, 7.29, 37.07], [-0.66, 1.12, 36.49], [-7.77, 2.14, 34.8], [-6.89, 4.71, 34.8], [-3.32, 7.8, 34.8], [-0.67, 1.13, 33.1], [-6.67, 3.21, 32.55], [-1.85, 7.29, 31.92], [-5.41, 4.2, 30.3], [-6.3, 1.63, 30.38], [-8.07, 3.7, 30.17], [-1.86, 7.26, 28.5], [-0.64, 0.9, 28.0]], "relaxed_positions_A": [[-5.34, -1.03, 7.1], [-5.35, -3.09, 7.9], [-3.56, -2.06, 8.63], [-5.34, -3.09, 10.03], [-3.57, -2.06, 10.77], [-5.34, -1.03, 11.5], [-3.56, -2.06, 12.97], [-5.34, -1.03, 13.69], [-5.34, -3.09, 14.42], [-5.34, -1.03, 15.88], [-5.34, -3.09, 16.6], [-3.56, -2.06, 17.33], [-5.34, -3.09, 18.78], [-3.56, -2.06, 19.51], [-5.34, -1.03, 20.24], [-3.6, -2.08, 21.71], [-5.37, -0.99, 22.43], [-5.35, -3.09, 23.22], [-5.46, -0.82, 24.58], [-5.32, -3.09, 25.19], [-3.77, -1.99, 26.02], [-7.12, 2.06, 7.1], [-7.13, -0.01, 7.9], [-5.34, 1.03, 8.63], [-7.12, -0.0, 10.03], [-5.35, 1.03, 10.77], [-7.12, 2.06, 11.5], [-5.34, 1.03, 12.97], [-7.12, 2.06, 13.69], [-7.12, 0.0, 14.42], [-7.12, 2.06, 15.88], [-7.12, 0.0, 16.6], [-5.34, 1.03, 17.33], [-7.12, 0.0, 18.78], [-5.34, 1.03, 19.51], [-7.12, 2.06, 20.24], [-5.32, 1.01, 21.73], [-7.16, 2.03, 22.44], [-7.25, 0.01, 23.13], [-7.04, 1.95, 24.8], [-7.22, -0.14, 25.56], [-4.99, 1.25, 26.4], [-3.56, 2.06, 7.1], [-3.57, -0.01, 7.9], [-1.78, 1.03, 8.63], [-3.56, -0.0, 10.03], [-1.79, 1.03, 10.77], [-3.56, 2.06, 11.5], [-1.78, 1.03, 12.97], [-3.56, 2.06, 13.69], [-3.56, 0.0, 14.42], [-3.56, 2.06, 15.88], [-3.56, 0.0, 16.6], [-1.78, 1.03, 17.33], [-3.56, 0.0, 18.78], [-1.78, 1.03, 19.51], [-3.56, 2.06, 20.24], [-1.78, 1.06, 21.73], [-3.56, 2.06, 22.41], [-3.53, -0.07, 23.17], [-3.56, 2.06, 24.46], [-3.61, 0.04, 25.3], [-2.21, 1.25, 26.43], [-5.34, 5.14, 7.1], [-5.35, 3.08, 7.9], [-3.56, 4.11, 8.63], [-5.34, 3.08, 10.03], [-3.57, 4.11, 10.77], [-5.34, 5.14, 11.5], [-3.56, 4.11, 12.97], [-5.34, 5.14, 13.69], [-5.34, 3.09, 14.42], [-5.34, 5.14, 15.88], [-5.34, 3.09, 16.6], [-3.56, 4.11, 17.33], [-5.34, 3.09, 18.78], [-3.56, 4.11, 19.51], [-5.34, 5.14, 20.24], [-3.59, 4.1, 21.72], [-5.3, 5.14, 22.42], [-5.43, 3.08, 23.17], [-5.12, 5.13, 24.58], [-5.3, 3.1, 25.29], [-3.58, 3.68, 26.41], [-7.12, -4.11, 7.1], [-1.78, 9.25, 7.9], [-7.12, 4.11, 8.63], [-1.78, 9.25, 10.03], [-7.13, 4.11, 10.77], [-7.12, -4.12, 11.5], [-7.12, 4.11, 12.97], [-7.12, -4.11, 13.69], [0.0, 0.0, 14.42], [-7.12, -4.11, 15.88], [0.0, 0.0, 16.6], [-7.12, 4.11, 17.33], [0.0, 0.0, 18.78], [-7.12, 4.11, 19.51], [-7.12, -4.11, 20.24], [-7.12, 4.16, 21.7], [-7.15, -4.15, 22.43], [-8.86, 2.98, 23.14], [-7.27, -4.3, 24.59], [-8.72, 3.07, 25.53], [-6.98, 4.25, 26.01], [-1.78, 5.14, 7.1], [-1.78, 3.08, 7.9], [-7.12, -2.06, 8.63], [-1.78, 3.08, 10.03], [-7.13, -2.06, 10.77], [-1.78, 5.14, 11.5], [-7.12, -2.06, 12.97], [-1.78, 5.14, 13.69], [-1.78, 3.09, 14.42], [-1.78, 5.14, 15.88], [-1.78, 3.09, 16.6], [-7.12, -2.06, 17.33], [-1.78, 3.09, 18.78], [-7.12, -2.06, 19.51], [-1.78, 5.14, 20.24], [-7.08, -2.09, 21.7], [-1.78, 5.18, 22.43], [-1.75, 3.17, 23.18], [-1.88, 5.1, 24.86], [-1.79, 3.03, 25.31], [-7.02, -2.3, 26.09], [-1.78, -1.03, 7.1], [-3.57, 6.16, 7.9], [-1.78, 7.2, 8.63], [-3.56, 6.17, 10.03], [-1.79, 7.2, 10.77], [-1.78, -1.03, 11.5], [-1.78, 7.2, 12.97], [-1.78, -1.03, 13.69], [-3.56, 6.17, 14.42], [-1.78, -1.03, 15.88], [-3.56, 6.17, 16.6], [-1.78, 7.2, 17.33], [-3.56, 6.17, 18.78], [-1.78, 7.2, 19.51], [-1.78, -1.03, 20.24], [-1.79, 7.21, 21.61], [-1.74, -1.05, 22.46], [-3.47, 6.26, 23.16], [-1.75, -0.9, 24.81], [-3.64, 6.33, 25.54], [-1.79, 7.22, 26.23], [-1.27, 4.17, 40.9], [-4.83, 1.08, 39.37], [-3.92, 3.66, 39.37], [-2.14, 1.58, 39.36], [-1.26, 4.17, 37.6], [-3.64, 2.11, 37.06], [-4.24, 5.19, 36.49], [-2.45, 3.14, 34.8], [-1.56, 5.71, 34.8], [-5.12, 2.62, 34.79], [-4.23, 5.16, 33.09], [-1.18, 4.2, 32.53], [-3.65, 2.11, 31.87], [-7.19, -1.0, 30.24], [-0.98, 2.63, 30.25], [-2.77, 4.67, 30.37], [-3.61, 2.1, 28.32], [-4.1, 5.33, 28.03], [-3.05, -0.98, 40.9], [-6.61, -4.06, 39.37], [-5.7, -1.48, 39.37], [-5.7, 5.69, 39.36], [-3.05, -0.97, 37.6], [-5.42, -3.03, 37.06], [-6.02, 0.05, 36.49], [-4.23, -2.01, 34.8], [-3.34, 0.57, 34.8], [-6.9, -2.52, 34.79], [-5.98, 0.06, 33.09], [-3.04, -1.07, 32.52], [-5.4, -3.04, 31.9], [-1.87, 0.09, 30.36], [-4.57, 6.75, 30.19], [-4.52, -0.44, 30.27], [-5.58, -2.99, 28.42], [-6.17, 0.07, 28.05], [-6.62, 3.14, 40.9], [-3.05, 6.22, 39.37], [-2.14, 8.8, 39.37], [-7.48, 0.55, 39.36], [-6.61, 3.14, 37.6], [-1.86, 7.25, 37.06], [-0.67, 1.08, 36.49], [-7.79, 2.11, 34.8], [-6.9, 4.68, 34.8], [-3.34, 7.76, 34.79], [-0.7, 1.1, 33.07], [-6.69, 3.19, 32.53], [-1.87, 7.25, 31.97], [-5.41, 4.15, 30.25], [-6.3, 1.59, 30.37], [-8.07, 3.67, 30.22], [-1.84, 7.24, 28.58], [-0.58, 0.89, 28.01]], "largest_force_eV_per_A": 0.094}, "notes_on_the_results": {"warnings": ["Relaxation hadn't settled in the joined cell (0.09 eV/Å)."]}, "run_times": ["structure search with the learned potential PET-MAD and D3 (201 atoms): 923 s on 16 vCPUs (AMD EPYC).", "r²SCAN+rVV10 potentials and edges of a bulk crystal in our DFT code (3 atoms): 7 s on 16 vCPUs (Intel Xeon).", "HSE06 band edges of a bulk crystal in our DFT code (3 atoms): 8 s on 16 vCPUs (Intel Xeon).", "r²SCAN+rVV10 relaxation of a slab in our DFT code, 4 runs (54 to 201 atoms): 252 to 9,472 s each on 16 vCPUs (Intel Xeon).", "r²SCAN+rVV10 relaxation of a slab in our DFT code (201 atoms): 6,377 s on 16 vCPUs (Intel Xeon).", "r²SCAN+rVV10 single point of a slab in our DFT code, 3 runs (201 atoms): 310 to 504 s each on 60 vCPUs (AMD EPYC, Intel Xeon).", "r²SCAN+rVV10 relaxation of a slab in our DFT code, 4 runs (54 to 201 atoms): 66 to 2,454 s each on 16 vCPUs (AMD EPYC, Intel Xeon).", "r²SCAN+rVV10 single point of a slab in our DFT code, 2 runs (54 to 147 atoms): 46 to 133 s each on 16 vCPUs (AMD EPYC, Intel Xeon).", "r²SCAN+rVV10 single point of a slab in our DFT code, 2 runs (54 atoms): 343 to 537 s each on 16 vCPUs (Intel Xeon)."]}